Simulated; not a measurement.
{"property": "how strain changes a point defect's energies", "host": "bixbyite In2O3", "formula": "In2O3", "defect": "C on a site of O paired with C on a site of O", "symbol": "C_O–C_O", "method": "Plane-wave PAW DFT, in a supercell of 160 sites with one k-point away from Γ, Gaussian smearing of 0.01 eV and no symmetry, at 0 K and without vibrations, dispersion or spin–orbit coupling. Each charge starts from its own lowest site, structure and spin, which a search of many sites, rebonded shapes and random moves had found in r²SCAN and HSE06, without strain and with an older build. HSE06 relaxed the atoms to 0.005 eV/Å without strain, and to 0.01 at each strain of the series. DD-r²SCAN and r²SCAN each moved the atoms again, without strain. Each method has its own lattice and elastic constants, and its cutoff's middle is 510 eV in HSE06, 570 eV in DD-r²SCAN and 570 eV in r²SCAN. DD-r²SCAN is a dielectric-dependent global hybrid on r²SCAN, whose 23.2% of exact exchange is the inverse of r²SCAN's optical permittivity. Each relaxed cell was searched for lower electronic states. A strained one starts from the unstrained structure and magnetic order, so another form may come lower under strain. Dipoles come from the stress less the perfect supercell's, averaged over the defect's own symmetry. Charged formation energies have Kumagai and Oba's correction, with r²SCAN's static permittivity and its slope in the strain. Their dipoles take the band edge's own slope, in place of the program's estimated offset.", "known_error": "Against measurements, and as a share of their mean size, HSE06 missed the volumes of 12 dopants in Si, Ge, GaAs and diamond by 20% on average, the pressure shifts of 16 levels in Si, Ge, GaAs and InP by 19%, and the traceless dipoles of 6 defects in Si and diamond by 26%, with every clear sign right. Most of those levels' shifts are largely the band's own. No other host was checked, and so no oxide or nitride.", "definitions": "Strain and stress are positive in tension. The conventional cell's a lies along x and its b in the plane of x and y, and tensors are listed as xx, yy, zz, yz, xz and xy. The elastic dipole is minus the formation energy's slope in the strain, with the atoms' chemical potentials fixed. The relaxation volume is that energy's slope in the pressure, where 1 Å³ is 6.24 meV/GPa. It's the crystal's change of volume at a fixed number of sites. An atom's listed neighbours are only its nearest, and may leave out bonds that are over about a tenth longer. A charged defect's values depend on where its electrons go, and have the Fermi level tied to the valence band's top unless they name the conduction band. Where a strain splits either edge, dipoles and slopes take its mean, while the series takes the highest valence state and the lowest conduction one. Under biaxial strain the crystal is a film on the named plane with a free face, and under uniaxial stress a bar along the named direction with free sides, both by linear elasticity. Slopes are for the printed orientation under each equivalent plane or direction. The series takes at each sign the one that lowers the energy most, as if the defect could turn. Each charge is oriented and turned by itself, so the difference of two charges' printed slopes needn't be a level's. The values hold only for the printed form and its copies under the host's symmetry. Any form on an unlike site or along an unlike bond wasn't strained, though it can lie close in energy and have slopes of the other sign.", "notes": ["By the search it can also take the charge +6 and +8, at which it wasn't strained."], "host_crystal": {"space_group": "Ia-3", "a_b_c_Å": {"HSE06": [10.139, 10.139, 10.139], "DD-r²SCAN": [10.079, 10.079, 10.079], "r²SCAN": [10.157, 10.157, 10.157]}, "volume_per_atom_Å3": {"HSE06": 13.03, "DD-r²SCAN": 12.8, "r²SCAN": 13.1}, "bulk_modulus_GPa": {"HSE06": 171, "DD-r²SCAN": 186, "r²SCAN": 169}, "elastic_constants_in_HSE06_GPa": {"C11": 260, "C12": 127, "C44": 67}, "band_gap_eV": {"HSE06": 2.64, "DD-r²SCAN": 3.67, "r²SCAN": 1.67}, "gap_under_pressure_meV_per_GPa": {"HSE06": 37.1, "DD-r²SCAN": 35.6, "r²SCAN": 33.7}, "dipole_to_add_per_unit_charge_for_the_conduction_band_in_HSE06_eV": [6.3, 6.3, 6.3, 0.0, 0.0, 0.0]}, "states": [{"charge": 4, "net_spin_μB": 0, "structure_in_HSE06": {"point_group_within_0.1_Å": "1", "in_words": "One C lies between the sites, with 2 O at 1.32 to 1.33 Å and 1 C at 1.38 Å. One C has 1 C at 1.38 Å and 3 In at 2.12 to 2.27 Å, and lies 0.88 Å from a site of O, which in the perfect crystal has 4 neighbours at a mean 2.18 Å. A site of O, which in the perfect crystal has 4 neighbours at a mean 2.18 Å, is empty, with 4 In at 2.33 to 2.46 Å from its middle. The host's other largest moves are O by 0.48 Å, O by 0.41 Å, In by 0.35 Å and In by 0.34 Å.", "nearest_atoms_Å": ["C 0.91 -0.03 -0.01", "C 0.29 1.03 -0.64", "O 0.77 1.62 -1.72", "O -0.80 1.64 -0.20", "In 0.23 0.38 1.96", "In 0.26 -1.85 -1.13", "In 2.82 0.28 -1.20", "In -2.89 -2.23 1.69", "In -2.58 0.42 -0.79", "In 0.09 3.63 -0.98"]}, "Bader_charges_and_volumes_in_HSE06": "C +1.18 e and 5.0 Å³; C -0.84 e and 13.7 Å³; the perfect host's In +1.97 e and 12.1 Å³; the perfect host's O -1.32 e and 13.6 Å³", "elastic_dipole_eV": {"HSE06": [24.4, 23.8, 25.1, -0.6, 1.8, -1.2], "DD-r²SCAN": [24.9, 24.5, 25.7, -0.5, 1.6, -1.4], "r²SCAN": [24.0, 23.9, 24.8, -0.5, 1.4, -1.4]}, "relaxation_volume_Å3": {"HSE06": 22.9, "DD-r²SCAN": 21.6, "r²SCAN": 23.0}, "relaxation_volume_with_the_Fermi_level_at_the_conduction_band_Å3": {"HSE06": 46.6, "DD-r²SCAN": 44.3, "r²SCAN": 44.6}, "slopes_of_the_formation_energy": {"meV_per_%_of_biaxial_strain": {"(0 0 1)": {"HSE06": -237, "DD-r²SCAN": -235, "r²SCAN": -231}, "(0 1 0)": {"HSE06": -262, "DD-r²SCAN": -259, "r²SCAN": -249}, "(1 0 0)": {"HSE06": -250, "DD-r²SCAN": -250, "r²SCAN": -248}}, "meV_per_%_of_strain_under_uniaxial_stress": {"[1 1 0], [1 0 -1]": {"HSE06": -65, "DD-r²SCAN": -65, "r²SCAN": -63}, "[1 -1 0]": {"HSE06": -95, "DD-r²SCAN": -99, "r²SCAN": -97}, "[1 0 1]": {"HSE06": -112, "DD-r²SCAN": -110, "r²SCAN": -103}, "[0 1 -1]": {"HSE06": -93, "DD-r²SCAN": -93, "r²SCAN": -91}, "[0 1 1]": {"HSE06": -76, "DD-r²SCAN": -80, "r²SCAN": -78}}}}, {"charge": 2, "net_spin_μB": 0, "structure_in_HSE06": {"point_group_within_0.1_Å": "2", "in_words": "One C has 1 C at 1.25 Å and 2 In at 2.27 to 2.34 Å, and lies 0.94 Å from a site of O, which in the perfect crystal has 4 neighbours at a mean 2.18 Å. A second has the same distances. The host's other largest moves are In by 0.38 Å.", "nearest_atoms_Å": ["C -0.57 -0.24 0.00", "C 0.58 0.25 0.00", "In 0.00 0.00 -2.18", "In 2.59 -0.05 1.15", "In -2.59 0.06 1.15"]}, "Bader_charges_and_volumes_in_HSE06": "C -0.60 e and 13.6 Å³; C -0.60 e and 13.6 Å³", "elastic_dipole_eV": {"HSE06": [10.7, 7.0, 16.7, 0.0, 0.0, -2.7], "DD-r²SCAN": [11.0, 7.4, 17.7, 0.0, 0.0, -2.8], "r²SCAN": [9.6, 6.8, 16.5, 0.0, 0.0, -2.3]}, "relaxation_volume_Å3": {"HSE06": 10.7, "DD-r²SCAN": 10.3, "r²SCAN": 10.4}, "relaxation_volume_with_the_Fermi_level_at_the_conduction_band_Å3": {"HSE06": 22.6, "DD-r²SCAN": 21.7, "r²SCAN": 21.2}, "slopes_of_the_formation_energy": {"meV_per_%_of_biaxial_strain": {"(0 0 1)": {"HSE06": -13, "DD-r²SCAN": -5, "r²SCAN": 1}, "(0 1 0)": {"HSE06": -206, "DD-r²SCAN": -212, "r²SCAN": -193}, "(1 0 0)": {"HSE06": -132, "DD-r²SCAN": -139, "r²SCAN": -137}}, "meV_per_%_of_strain_under_uniaxial_stress": {"[1 1 0]": {"HSE06": 32, "DD-r²SCAN": 35, "r²SCAN": 31}, "[1 -1 0]": {"HSE06": -41, "DD-r²SCAN": -39, "r²SCAN": -31}, "[1 0 -1], [1 0 1]": {"HSE06": -70, "DD-r²SCAN": -73, "r²SCAN": -66}, "[0 1 -1], [0 1 1]": {"HSE06": -45, "DD-r²SCAN": -48, "r²SCAN": -47}}}}], "levels": [{"transition": "(+4/+2)", "above_the_valence_band_eV": {"HSE06": 1.54, "DD-r²SCAN": 1.78, "r²SCAN": 0.59}, "growth_of_its_distance_from_the_valence_band_meV_per_GPa": {"HSE06": -38, "DD-r²SCAN": -35, "r²SCAN": -39}, "growth_of_its_distance_from_the_conduction_band_meV_per_GPa": {"HSE06": 75, "DD-r²SCAN": 71, "r²SCAN": 73}}], "agreement_of_the_methods": "Each of the defect's volumes and slopes has 3 methods. Of the 21 that aren't close to zero, they differ on the sign of 1 (the biaxial slope for the charge +2 on (0 0 1)), and their range is a median 6% of the largest size. They agree on the order of the charges' volumes.", "series_in_HSE06": {"hydrostatic_pressure": {"volume_change_%": [-1.5, 0.0, 1.5], "pressure_GPa": [2.66, 0.0, -2.47], "band_gap_eV": [2.734, 2.637, 2.543], "charge_+4": {"change_in_formation_energy_meV": [356, 0, -359], "the_same_at_the_conduction_band_meV": [742, 0, -737], "mean_distance_from_C_to_its_2_nearest_O_Å": [1.327, 1.327, 1.326], "mean_distance_from_C_to_its_1_nearest_C_Å": [1.371, 1.375, 1.378]}, "charge_+2": {"change_in_formation_energy_meV": [170, 0, -172], "the_same_at_the_conduction_band_meV": [363, 0, -361], "mean_distance_from_C_to_its_1_nearest_C_Å": [1.249, 1.249, 1.25]}, "(+4/+2)_above_the_valence_band_eV": [1.445, 1.538, 1.632]}, "biaxial_strain_on_(0 0 1)_unless_another_is_named": {"strain_%": [-2.0, -1.0, 0.0, 1.0, 2.0], "stress_GPa": [-5.54, -2.7, 0.0, 2.56, 4.99], "volume_change_per_unit_strain": 1.02, "band_gap_eV": [2.72, 2.685, 2.637, 2.558, 2.467], "rise_of_the_valence_top_beyond_its_mean_slope_meV": [38, 15, 0, 13, 33], "charge_+4": {"plane": ["(0 0 1)", "(0 0 1)", null, "(0 1 0)", "(0 1 0)"], "change_in_formation_energy_meV": [576, 286, 0, -221, -437], "the_same_at_the_conduction_band_meV": [906, 476, 0, -539, -1119], "mean_distance_from_C_to_its_2_nearest_O_Å": [1.326, 1.327, 1.327, 1.326, 1.326], "mean_distance_from_C_to_its_1_nearest_C_Å": [1.371, 1.373, 1.375, 1.376, 1.378]}, "charge_+2": {"plane": ["(0 0 1)", "(0 0 1)", null, "(0 1 0)", "(0 1 0)"], "change_in_formation_energy_meV": [70, 37, 0, -185, -364], "the_same_at_the_conduction_band_meV": [235, 132, 0, -344, -705], "mean_distance_from_C_to_its_1_nearest_C_Å": [1.249, 1.249, 1.249, 1.249, 1.25]}, "(+4/+2)_above_the_valence_band_eV": [1.285, 1.414, 1.538, 1.556, 1.575]}, "uniaxial_stress_along_[1 1 0]_unless_another_is_named": {"strain_%": [-1.0, 0.0, 1.0], "stress_GPa": [-1.81, 0.0, 1.74], "volume_change_per_unit_strain": 0.35, "band_gap_eV": [2.654, 2.637, 2.612], "rise_of_the_valence_top_beyond_its_mean_slope_meV": [5, 0, 3], "charge_+4": {"direction": ["[1 1 0]", null, "[1 0 1]"], "change_in_formation_energy_meV": [83, 0, -101], "the_same_at_the_conduction_band_meV": [149, 0, -203], "mean_distance_from_C_to_its_2_nearest_O_Å": [1.327, 1.327, 1.325], "mean_distance_from_C_to_its_1_nearest_C_Å": [1.374, 1.375, 1.376]}, "charge_+2": {"direction": ["[1 1 0]", null, "[1 0 -1]"], "change_in_formation_energy_meV": [-24, 0, -65], "the_same_at_the_conduction_band_meV": [9, 0, -116], "mean_distance_from_C_to_its_1_nearest_C_Å": [1.249, 1.249, 1.249]}, "(+4/+2)_above_the_valence_band_eV": [1.485, 1.538, 1.556]}}, "run_times": ["HSE06 relaxation and search for lower states of the perfect supercell, in the DFT code (160 atoms): 33 s on one H200.", "HSE06 relaxation and search for lower states, in the DFT code, 2 runs (160 atoms): 36 to 40 s each on one H100.", "HSE06 relaxations and searches for lower states under strain of the perfect supercell, in the DFT code (160 atoms): 53 s on one H100.", "HSE06 relaxations and searches for lower states under strain of the perfect supercell, in the DFT code, 5 runs (160 atoms): 62 to 116 s each on one H200.", "HSE06 relaxations and searches for lower states under strain, in the DFT code, 2 runs (160 atoms): 228 to 229 s each on one H100.", "DD-r²SCAN relaxation and search for lower states of the perfect supercell, in the DFT code (160 atoms): 50 s on one H100.", "DD-r²SCAN relaxation and search for lower states, in the DFT code, 2 runs (160 atoms): 46 to 47 s each on one H100.", "r²SCAN relaxation and search for lower states of the perfect supercell, in the DFT code (160 atoms): 91 s on 16 vCPUs (AMD EPYC).", "r²SCAN relaxation and search for lower states, in the DFT code, 2 runs (160 atoms): 157 to 300 s each on 16 vCPUs (Intel Xeon)."]}